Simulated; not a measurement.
{"subject": "The ideal tensile strength of the (11-21)[1-100] symmetric tilt boundary of Ti (hcp), with Cd in place of Ti", "series": ["Tensile strength of the (11-21)[1-100] symmetric tilt boundary of Ti (hcp) with guests, at 4.0 atoms per nm²", "Tensile strength of grain boundaries of Ti (hcp) with Cd"], "method": "Plane-wave PAW DFT in VASP 6.6.1 (our patched build, which its runs name), at 0 K, without vibrations or spin–orbit coupling. A periodic bicrystal is stretched along its boundaries' normal, with its width held at the bulk's and no shear strain, and its atoms are relaxed at each step. The strength is the highest normal stress on that path. r²SCAN, PBEsol and RPBE each have a path of their own, on their own lattice and with their own random shaking. The cell is too small for a crack or a dislocation to start locally, so this is an ideal strength, far above a real one. The cell has 36 sites, is 5.1 Å across at its narrowest, and has two equivalent boundaries about 13 Å apart. Their starting form was proposed by a search on potentials, relaxed by DFT in our DFT code, and scaled to VASP's lattice. Strains count from that clean cell's height. Each boundary has one Cd atom for every 0.25 nm², started at the site that was lowest for it in a wider cell, though another may be lower at this coverage. Whether so much would gather there isn't tested. A large guest's path starts compressed, and that of a small one on a site may start stretched. The clean boundary is pulled in the same cell, which may be wider than its smallest repeat, and so weaker. The steps are of 3% strain, until the stress has fallen by a fifth, or for three steps after its highest. A bicrystal goes on past such a fall while it has slid more than it has opened, and for up to six steps after its highest while its stress is rising again. Two more, of 1.5% and 0.75%, then start from the highest point so far, and from any earlier peak that it fell a fifth from. Each step's start is shaken by 0.02 Å, and relaxed without symmetry, by an optimiser of ours, to 0.008 eV/Å, or until its stress is 30% under the highest. So a stress that is marked as not fully relaxed shows only where we stopped, and might have fallen to nothing. No test for saddles follows, and the highest point usually lies slightly past an instability. The datasets are Cd and Ti_sv, the cutoff is 450 eV, and the Gaussian smearing is 0.15 eV. The bicrystal's mesh is 6×6×1. Stresses are corrected for the basis's own (Pulay) stress, which was found from the bulk's energies, and is +0.5 GPa in r²SCAN. The k-points that are listed for the lattice's runs are counted before the crystal's symmetry reduced them. The paths have no spin. r²SCAN's highest point is also solved from a start with parallel moments on its transition metals, though a rough first run in PBEsol can remove weak ones.", "known_errors": "In our tests, other shaking and a finer k-mesh changed 15 strengths of six boundaries by a median 2%, but one by over 10% (Cu with Bi), and moved Cu's stresses before the peak by up to 9% of its strength, and Al's by about 5%. Merely rerunning an Ir boundary that rearranges changed its strength by up to 12%. Doubling the cell's narrow side lowered the strength of Mo's Σ5 (310) by 11%, and made the Σ3 (111) of Mo and W give way sooner too, but didn't change that of NiAl's Σ5 (310). A second code, our DFT code, with the unstretched cell's height and shear relaxed, gave seven r²SCAN strengths from 5% lower to 0.5% higher. ", "lab_check": "This sort passed its lab check, of the sign of a guest's effect in metals, but with no margin. By the median of two or three boundaries, r²SCAN had the right sign for 36 of 37 pairs of guest and metal that mechanical tests find embrittled, and for 4 of 6 that they find strengthened. Three of those six changes are within 2% of zero, and it wrongly has Th weaken Ir by about 30%. Two more pairs had too few values. Most of the measurements are loose, and the strengths' sizes are unchecked.", "doubts": ["Some of these results are doubtful; see the notes after them."], "the_clean_boundary": {"strain_percent_and_stress_GPa": {"r²SCAN": [[0.0, 0.0], [3.0, 4.7], [6.0, 8.5], [9.0, 11.6], [12.0, 14.0], [15.0, 15.7], [18.0, 16.8], [21.0, 17.6], [24.0, 18.4], [24.75, 17.3], [25.5, 17.5], [27.0, 17.0], [30.0, 17.9], [33.0, 18.4], [36.0, 12.0, "not fully relaxed"]], "PBEsol": [[0.0, 0.0], [3.0, 4.6], [6.0, 8.3], [9.0, 11.1], [12.0, 13.3], [15.0, 15.1], [18.0, 16.5], [21.0, 17.5], [24.0, 18.3], [27.0, 19.0], [27.75, 17.7], [28.5, 17.9], [30.0, 18.3], [33.0, 18.8], [36.0, 12.9, "not fully relaxed"]], "RPBE": [[0.0, -0.1], [3.0, 4.1], [6.0, 7.4], [9.0, 10.0], [12.0, 11.9], [15.0, 13.4], [18.0, 14.5], [21.0, 15.3], [24.0, 15.9], [25.5, 16.1], [26.25, 14.9], [27.0, 15.1], [30.0, 15.7], [33.0, 11.2, "not fully relaxed"]]}, "strength_GPa": {"r²SCAN": 18.4, "PBEsol": 19.0, "RPBE": 16.1}, "r²SCAN_at_the_highest_stress": {"mean_sideways_stress_GPa": 13.6, "shear_stress_on_the_plane_GPa": 0.0}, "r²SCAN_structures": {"most_stretched_bond": {"atoms": "Ti–Ti", "length_A": {"at_0_percent": 2.86, "at_the_highest_stress": 3.91}, "its_nearer_atom_from_a_boundary_A": 2.4}, "roomiest_hole": {"at_0_percent": {"radius_to_the_nearest_nucleus_A": 2.0, "that_atom's_first_distance_from_a_boundary_A": 5}, "at_the_highest_stress": {"radius_to_the_nearest_nucleus_A": 2.1, "that_atom's_first_distance_from_a_boundary_A": 2}, "at_36_percent_not_fully_relaxed": {"radius_to_the_nearest_nucleus_A": 3.4, "that_atom's_first_distance_from_a_boundary_A": 1}}, "largest_sideways_slip_between_neighbours_A": {"at_the_highest_stress": 0.7, "at_36_percent_not_fully_relaxed": 1.5}}}, "the_boundary_with_Cd": {"strain_percent_and_stress_GPa": {"r²SCAN": [[0.0, -0.3], [3.0, 4.7], [6.0, 8.7], [9.0, 11.3], [12.0, 13.0], [15.0, 14.6], [15.75, 14.6], [16.5, 10.3, "not fully relaxed"], [18.0, 9.9, "not fully relaxed"]], "PBEsol": [[0.0, -0.5], [3.0, 4.3], [6.0, 7.9], [9.0, 10.7], [12.0, 12.6], [15.0, 14.2], [18.0, 15.4], [21.0, 16.1], [22.5, 16.2], [23.25, 11.1, "not fully relaxed"], [24.0, 10.9, "not fully relaxed"]], "RPBE": [[0.0, -0.7], [3.0, 3.7], [6.0, 7.2], [9.0, 9.3], [12.0, 10.8], [12.75, 11.2], [13.5, 10.0], [15.0, 7.5, "not fully relaxed"]]}, "strength_GPa": {"r²SCAN": 14.6, "PBEsol": 16.2, "RPBE": 11.2}, "r²SCAN_at_the_highest_stress": {"mean_sideways_stress_GPa": 8.8, "shear_stress_on_the_plane_GPa": 0.2}, "r²SCAN_structures": {"most_stretched_bond": {"atoms": "Ti–Ti", "length_A": {"at_0_percent": 3.0, "at_the_highest_stress": 4.18}, "its_nearer_atom_from_a_boundary_A": 0.3}, "roomiest_hole": {"at_0_percent": {"radius_to_the_nearest_nucleus_A": 2.0, "that_atom's_first_distance_from_a_boundary_A": 2}, "at_the_highest_stress": {"radius_to_the_nearest_nucleus_A": 2.2, "that_atom's_first_distance_from_a_boundary_A": 1}, "at_18_percent_not_fully_relaxed": {"radius_to_the_nearest_nucleus_A": 2.9, "that_atom's_first_distance_from_a_boundary_A": 0}}, "largest_sideways_slip_between_neighbours_A": {"at_the_highest_stress": 0.8, "at_18_percent_not_fully_relaxed": 1.4}}}, "result": {"strength_GPa": {"r²SCAN": 14.6, "PBEsol": 16.2, "RPBE": 11.2}, "change_from_the_clean_boundary_percent": {"r²SCAN": -21.0, "PBEsol": -14.9, "RPBE": -30.4}, "agreement": "The methods span 31% of the highest strength. In r²SCAN, PBEsol and RPBE it's weaker than the clean boundary."}, "structure": {"about": "The bicrystal at its highest stress, relaxed in r²SCAN, in Cartesian Å. Its boundaries began near 0.5 and 0.0 of its height.", "cell": [[5.092, 0.0, 0.0], [2.546, 4.872, 0.0], [0.0, 0.0, 29.089]], "atoms": ["Ti 2.68 0.18 0.00", "Ti 3.51 2.92 0.97", "Ti 6.08 3.83 2.97", "Ti 3.05 1.72 3.87", "Ti 3.69 4.31 4.55", "Ti 5.46 2.05 5.27", "Ti 6.17 4.68 5.97", "Ti 3.13 2.58 6.86", "Ti 0.99 0.54 7.77", "Ti 5.54 3.29 8.59", "Ti 3.72 1.05 9.32", "Ti 2.89 3.67 10.02", "Ti 1.03 1.36 10.82", "Ti 5.57 4.17 11.50", "Ti 2.33 4.72 13.72", "Ti 1.38 2.14 14.43", "Ti 4.90 4.43 14.81", "Ti 3.91 1.91 15.85", "Ti 1.97 3.97 16.57", "Ti 1.62 1.07 17.32", "Ti 4.67 3.23 18.36", "Ti 4.03 0.52 19.10", "Ti 2.18 2.73 19.83", "Ti 1.45 0.10 20.65", "Ti 4.68 2.27 21.41", "Ti 6.53 4.44 22.21", "Ti 2.16 1.84 23.06", "Ti 3.99 4.02 23.66", "Ti 4.75 1.42 24.53", "Ti 6.76 3.54 25.48", "Ti 2.00 0.59 26.10", "Ti 3.82 2.64 27.13", "Ti 5.12 0.06 28.00", "Ti 6.37 2.50 28.30", "Cd 3.62 2.16 12.57", "Cd 5.75 0.99 1.97"]}, "notes_on_the_results": {"doubts": ["Of its clean, unstrained form in our DFT code: few or none of the search's random starts led straight to this form, so a lower one may well exist.", "Of its clean, unstrained form in our DFT code: the grains are distorted even in their middles (an atom's neighbours lie up to 0.14 Å from their places), so the two boundaries interact.", "In our wider cell the boundary hardly binds this guest, if at all, so it's unlikely to reach this coverage.", "In r²SCAN, the boundary with Cd didn't converge from its second start of the spins."]}, "run_times": ["r²SCAN stresses of the perfect crystal, for its lattice, in VASP (2 atoms): 201 s on 16 vCPUs (AMD EPYC).", "PBEsol stresses of the perfect crystal, for its lattice, in VASP (2 atoms): 135 s on 16 vCPUs (AMD EPYC).", "RPBE stresses of the perfect crystal, for its lattice, in VASP (2 atoms): 91 s on 16 vCPUs (AMD EPYC).", "r²SCAN relaxation in VASP, 24 runs (36 atoms): 1,226 to 18,414 s each on 32 vCPUs (AMD EPYC, Intel Xeon).", "r²SCAN single point from other starting moments in VASP, 2 runs (36 atoms): 3,699 to 14,596 s each on 32 vCPUs (AMD EPYC, Intel Xeon).", "PBEsol relaxation in VASP, 26 runs (36 atoms): 629 to 4,988 s each on 32 vCPUs (AMD EPYC, Intel Xeon).", "RPBE relaxation in VASP, 22 runs (36 atoms): 677 to 7,238 s each on 32 vCPUs (AMD EPYC, Intel Xeon)."]}